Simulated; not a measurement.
{"subject": "Diffusion of the Al vacancy along the Σ3 (112)[1-10] symmetric tilt boundary of IrAl (CsCl type)", "series": ["Vacancies, alone or with a guest, diffusing along the Σ3 (112)[1-10] symmetric tilt boundary of IrAl (CsCl type), in which the moving element changes", "Diffusion of the Al vacancy along grain boundaries of IrAl (CsCl type), in which the boundary changes"], "method": "Plane-wave PAW r²SCAN, at a cutoff of 570 eV, with no spin–orbit coupling, zero-point energy, tunnelling or entropy. The periodic cell has 160 sites and one defect, 9.9 Å from its images. Its size is fixed, as are the atoms at its second boundary, 12.4 Å away. The perfect crystal's cell has 128 sites, and meshes that are about as dense. A learned potential proposed the defect's forms and the hops between them, some of several atoms at once, within about 4.5 Å of the boundary. An optimiser of ours then relaxed on r²SCAN's forces the forms that might be lowest, and the forms and saddles of the lowest routes, aiming at 0.03 eV/Å, on 4 k-points and with a Gaussian smearing of 0.25 eV. Those runs had no spin. Each relaxed hop was traced from end to end, in steps that move no atom by more than about 1 Å, so a short one may have no points but its ends and its top. No frequencies were calculated. Each energy is a single point on 27 k-points, with a search for lower electronic states, extrapolated from a smearing of 0.15 eV. There the program solves a few k-points and interpolates to the rest, and the search's trials take a coarser mesh. The other methods are such single points on r²SCAN's deciding structures, on 27 k-points, scaled to their own volume of IrAl: PBEsol (330 eV, lengths × 0.9984) and RPBE (330 eV, lengths × 1.0128). Lengths, charges and moments are r²SCAN's. A route is a chain of hops that carries the defect on without end, at least partly along the named direction, and its migration barrier is its highest point over that defect's lowest form. Either element could hop into the vacancy, making antisites near it (up to three in the search's starts), so the defect is any such group that lacks one Al atom, and it travels whole. Routes that need a second vacancy are left out. The clean boundary has the crystal's composition, and a strongly bound defect may mean that a real one doesn't. Each migration barrier counts from the lowest state in its own cell, so where the boundary binds the mover it can have a higher one than the crystal and still carry more.", "known_errors": "In random cases without a gap, a second search, twice as hard and on another potential, changed the easiest direction's value by 0.03 eV on average (2% of the mean value), and by over 0.1 eV in 4 of 32, and the other direction's by 0.02 eV on average (1% of the mean value), and by over 0.1 eV in 3 of 32. In tests, mostly of metals' grain boundaries, a new search in a cell of about twice the area changed the easiest direction's value by 0.15 eV on average (8% of the mean value), and by over 0.1 eV in 7 of 12, and the other direction's by 0.13 eV on average (6% of the mean value), and by over 0.1 eV in 3 of 11. One ordered boundary or interface at 0 K isn't a real one, which is more disordered and has many routes. Perfect IrAl is barely stable against vacancies, and in r²SCAN slightly unstable. ", "lab_check": "Too few measurements could be compared to pass or fail our migration barriers in conducting compounds. The mean error of r²SCAN was 1.56 eV for 3 loosely measured activation energies of guests in films of TiN (205% of their size, with all of ours too high). Such measurements disagree widely, and a film may have open gaps between its grains.", "clean_boundary": {"method": "r²SCAN", "crystal": "CsCl type", "sigma": 3, "disorientation_deg": 60.0, "energy_J_m2": 0.603, "excess_volume_A": 0.17, "work_of_separation_J_m2": 4.16, "roomiest_hole_radius_A": 1.9, "roomiest_hole_radius_in_the_bulk_A": 1.67, "repeat_in_coincidence_cells": 1, "found_by": "A search of 1,282 trials on interatomic potentials, ranked by the learned PET-MAD, varied the grains' slide, the boundary's number of atoms and its repeat, at the crystal's composition. r²SCAN relaxed the lowest candidates, and this is the lowest of those that ended soundly, or the simplest that ties with it."}, "in_the_perfect_crystal": [{"defect": "the Al vacancy", "searched": {"PET-MAD": {"starts": 131, "forms": 93, "paths": 24}, "r²SCAN": {"forms": 8, "paths": 1}}, "forms": [{"form": "A", "emptiest_Al_site_before_it_was_emptied": {"neighbours_A": {"Ir": [2.59, 2.59, 2.59, 2.59, 2.59, 2.59, 2.59, 2.59], "Al": [2.99, 2.99, 2.99, 2.99, 2.99, 2.99]}, "next_atom_beyond_those_A": 4.23, "Voronoi_volume_A3": 13.4}, "nearest_atom_to_that_site_now_A": 2.6, "over_the_lowest_form_eV": {"r²SCAN": 0.0}}, {"form": "B", "antisites": ["Ir on Al, 2.6 Å from the empty site"], "element_of_the_empty_site": "Ir", "emptiest_Ir_site_before_it_was_emptied": {"neighbours_A": {"Al": [2.59, 2.59, 2.59, 2.59, 2.59, 2.59, 2.59, 2.59], "Ir": [2.99, 2.99, 2.99, 2.99, 2.99, 2.99]}, "next_atom_beyond_those_A": 4.23, "Voronoi_volume_A3": 13.4}, "nearest_atom_to_that_site_now_A": 2.02, "over_the_lowest_form_eV": {"r²SCAN": 2.15}}, {"form": "C", "emptiest_Al_site_before_it_was_emptied": {"neighbours_A": {"Ir": [2.59, 2.59, 2.59, 2.59, 2.59, 2.59, 2.59, 2.59], "Al": [2.99, 2.99, 2.99, 2.99, 2.99, 2.99]}, "next_atom_beyond_those_A": 4.23, "Voronoi_volume_A3": 13.4}, "nearest_atom_to_that_site_now_A": 1.73, "over_the_lowest_form_eV": {"r²SCAN": 3.07}}, {"form": "D", "antisites": ["Ir on Al, 5.0 Å from the empty site"], "element_of_the_empty_site": "Ir", "emptiest_Ir_site_before_it_was_emptied": {"neighbours_A": {"Al": [2.59, 2.59, 2.59, 2.59, 2.59, 2.59, 2.59, 2.59], "Ir": [2.99, 2.99, 2.99, 2.99, 2.99, 2.99]}, "next_atom_beyond_those_A": 4.23, "Voronoi_volume_A3": 13.4}, "nearest_atom_to_that_site_now_A": 2.45, "over_the_lowest_form_eV": {"r²SCAN": 3.24}}, {"form": "E", "antisites": ["Al on Ir, 5.0 Å from the empty site", "Ir on Al, 5.2 Å from the empty site"], "element_of_the_empty_site": "Al", "emptiest_Al_site_before_it_was_emptied": {"neighbours_A": {"Ir": [2.59, 2.59, 2.59, 2.59, 2.59, 2.59, 2.59, 2.59], "Al": [2.99, 2.99, 2.99, 2.99, 2.99, 2.99]}, "next_atom_beyond_those_A": 4.23, "Voronoi_volume_A3": 13.4}, "nearest_atom_to_that_site_now_A": 2.44, "over_the_lowest_form_eV": {"r²SCAN": 4.42}}, {"form": "F", "antisites": ["Al on Ir, 5.0 Å from the empty site", "Ir on Al, 4.2 Å from the empty site"], "element_of_the_empty_site": "Al", "emptiest_Al_site_before_it_was_emptied": {"neighbours_A": {"Ir": [2.59, 2.59, 2.59, 2.59, 2.59, 2.59, 2.59, 2.59], "Al": [2.99, 2.99, 2.99, 2.99, 2.99, 2.99]}, "next_atom_beyond_those_A": 4.23, "Voronoi_volume_A3": 13.4}, "nearest_atom_to_that_site_now_A": 2.5, "over_the_lowest_form_eV": {"r²SCAN": 4.47}}, {"form": "G", "antisites": ["Al on Ir, 5.0 Å from the empty site", "Ir on Al, 3.0 Å from the empty site"], "element_of_the_empty_site": "Al", "emptiest_Al_site_before_it_was_emptied": {"neighbours_A": {"Ir": [2.59, 2.59, 2.59, 2.59, 2.59, 2.59, 2.59, 2.59], "Al": [2.99, 2.99, 2.99, 2.99, 2.99, 2.99]}, "next_atom_beyond_those_A": 4.23, "Voronoi_volume_A3": 13.4}, "nearest_atom_to_that_site_now_A": 2.5, "over_the_lowest_form_eV": {"r²SCAN": 4.69}}, {"form": "H", "antisites": ["Al on Ir, 3.0 Å from the empty site", "Ir on Al, 2.6 Å from the empty site", "Ir on Al, 2.6 Å from the empty site"], "element_of_the_empty_site": "Ir", "emptiest_Ir_site_before_it_was_emptied": {"neighbours_A": {"Al": [2.59, 2.59, 2.59, 2.59, 2.59, 2.59, 2.59, 2.59], "Ir": [2.99, 2.99, 2.99, 2.99, 2.99, 2.99]}, "next_atom_beyond_those_A": 4.23, "Voronoi_volume_A3": 13.4}, "nearest_atom_to_that_site_now_A": 1.94, "over_the_lowest_form_eV": {"r²SCAN": 4.75}}], "main_hops": [{"hop": 1, "between_forms": ["A", "A"], "atoms_that_move_A": [["Al", 2.86]], "Al_at_the_top": {"neighbours_A": {"Ir": [2.3, 2.3, 2.3, 2.3]}, "next_atom_beyond_those_A": 3.31, "Voronoi_volume_A3": 17.2, "Bader_charge_e": 2.19}, "top_over_its_two_ends_eV": {"r²SCAN": [2.51, 2.51]}, "top_over_the_lowest_form_eV": {"r²SCAN": 2.51}}], "lowest_route_in_any_direction": {"hops_in_a_repeat": 1, "repeat_A": 2.99, "highest_hop": 1, "migration_barrier_eV": {"r²SCAN": 2.51, "PBEsol": 2.45, "RPBE": 2.22}}}], "at_the_boundary": [{"defect": "the Al vacancy", "searched": {"PET-MAD": {"starts": 786, "forms": 254, "paths": 347}, "r²SCAN": {"forms": 8, "paths": 3, "further_tops_looked_at": 1}}, "forms": [{"form": "A", "emptiest_Al_site_before_it_was_emptied": {"height_A": 1.33, "neighbours_A": {"Ir": [2.58, 2.58, 2.58, 2.58, 2.61, 2.65, 2.65], "Al": [2.67, 2.95, 2.95, 2.98, 3.03, 3.03]}, "next_atom_beyond_those_A": 3.73, "Voronoi_volume_A3": 13.9}, "nearest_atom_to_that_site_now_A": 2.3, "over_the_lowest_form_eV": {"r²SCAN": 0.0}}, {"form": "B", "emptiest_Al_site_before_it_was_emptied": {"height_A": 3.75, "neighbours_A": {"Ir": [2.53, 2.59, 2.59, 2.59, 2.6, 2.6, 2.6, 2.6], "Al": [2.98, 2.99, 2.99, 3.0, 3.01, 3.01]}, "next_atom_beyond_those_A": 4.19, "Voronoi_volume_A3": 13.4}, "nearest_atom_to_that_site_now_A": 2.53, "over_the_lowest_form_eV": {"r²SCAN": 0.35}}, {"form": "C", "emptiest_Al_site_before_it_was_emptied": {"height_A": 2.49, "neighbours_A": {"Ir": [2.55, 2.55, 2.58, 2.6, 2.62, 2.62, 2.63, 2.63], "Al": [2.95, 2.95, 3.01, 3.01, 3.02, 3.06]}, "next_atom_beyond_those_A": 4.23, "Voronoi_volume_A3": 13.5}, "nearest_atom_to_that_site_now_A": 2.55, "over_the_lowest_form_eV": {"r²SCAN": 0.41}}, {"form": "D", "emptiest_Al_site_before_it_was_emptied": {"height_A": 0.0, "neighbours_A": {"Ir": [2.59, 2.59, 2.66, 2.66, 2.67, 2.67, 2.67, 2.67], "Al": [3.03, 3.03, 3.03, 3.03, 3.06, 3.06]}, "next_atom_beyond_those_A": 4.23, "Voronoi_volume_A3": 14.3}, "nearest_atom_to_that_site_now_A": 2.59, "over_the_lowest_form_eV": {"r²SCAN": 0.65}}, {"form": "E", "antisites": ["Ir on Al, 2.6 Å from the empty site"], "element_of_the_empty_site": "Ir", "emptiest_Ir_site_before_it_was_emptied": {"height_A": 1.37, "neighbours_A": {"Al": [2.53, 2.55, 2.55, 2.58, 2.61, 2.67, 2.67], "Ir": [2.73, 2.96, 2.96, 2.98, 3.04, 3.04]}, "next_atom_beyond_those_A": 3.73, "Voronoi_volume_A3": 13.9}, "nearest_atom_to_that_site_now_A": 2.07, "over_the_lowest_form_eV": {"r²SCAN": 0.73}}, {"form": "F", "emptiest_Al_site_before_it_was_emptied": {"height_A": 1.33, "neighbours_A": {"Ir": [2.58, 2.58, 2.58, 2.58, 2.61, 2.65, 2.65], "Al": [2.67, 2.95, 2.95, 2.98, 3.03, 3.03]}, "next_atom_beyond_those_A": 3.73, "Voronoi_volume_A3": 13.9}, "nearest_atom_to_that_site_now_A": 1.68, "host_atoms_well_off_their_sites": 1, "over_the_lowest_form_eV": {"r²SCAN": 1.22}}, {"form": "G", "antisites": ["Ir on Al, 3.8 Å from the empty site"], "element_of_the_empty_site": "Ir", "emptiest_Ir_site_before_it_was_emptied": {"height_A": 1.37, "neighbours_A": {"Al": [2.53, 2.55, 2.55, 2.58, 2.61, 2.67, 2.67], "Ir": [2.73, 2.96, 2.96, 2.98, 3.04, 3.04]}, "next_atom_beyond_those_A": 3.73, "Voronoi_volume_A3": 13.9}, "nearest_atom_to_that_site_now_A": 2.4, "over_the_lowest_form_eV": {"r²SCAN": 1.33}}, {"form": "H", "antisites": ["Ir on Al, 3.7 Å from the empty site"], "element_of_the_empty_site": "Ir", "emptiest_Ir_site_before_it_was_emptied": {"height_A": 1.37, "neighbours_A": {"Al": [2.53, 2.55, 2.55, 2.58, 2.61, 2.67, 2.67], "Ir": [2.73, 2.96, 2.96, 2.98, 3.04, 3.04]}, "next_atom_beyond_those_A": 3.73, "Voronoi_volume_A3": 13.9}, "nearest_atom_to_that_site_now_A": 2.37, "over_the_lowest_form_eV": {"r²SCAN": 1.45}}], "main_hops": [{"hop": 1, "between_forms": ["A", "D"], "atoms_that_move_A": [["Al", 2.93]], "Al_at_the_top": {"height_A": 0.62, "neighbours_A": {"Ir": [2.33, 2.4, 2.42, 2.66], "Al": [2.45]}, "next_atom_beyond_those_A": 3.09, "Voronoi_volume_A3": 17.6, "Bader_charge_e": 2.09}, "top_over_its_two_ends_eV": {"r²SCAN": [2.05, 1.4]}, "top_over_the_lowest_form_eV": {"r²SCAN": 2.05}}, {"hop": 2, "between_forms": ["C", "A"], "atoms_that_move_A": [["Al", 2.8]], "Al_at_the_top": {"height_A": 1.75, "neighbours_A": {"Ir": [2.32, 2.34, 2.34, 2.38]}, "next_atom_beyond_those_A": 3.17, "Voronoi_volume_A3": 17.6, "Bader_charge_e": 2.14}, "top_over_its_two_ends_eV": {"r²SCAN": [1.65, 2.06]}, "top_over_the_lowest_form_eV": {"r²SCAN": 2.06}}, {"hop": 3, "between_forms": ["D", "C"], "atoms_that_move_A": [["Al", 2.93]], "Al_at_the_top": {"height_A": 1.27, "neighbours_A": {"Ir": [2.31, 2.33, 2.33, 2.35]}, "next_atom_beyond_those_A": 3.2, "Voronoi_volume_A3": 17.9, "Bader_charge_e": 2.16}, "top_over_its_two_ends_eV": {"r²SCAN": [2.06, 2.3]}, "top_over_the_lowest_form_eV": {"r²SCAN": 2.71}}], "lowest_route_along_[1-10]": {"hops_in_a_repeat": 2, "repeat_A": {"[1-10]": 4.23, "[11-1]": 0.0}, "highest_hop": 1, "migration_barrier_eV": {"r²SCAN": 2.05, "PBEsol": 2.03, "RPBE": 1.84}}, "lowest_route_along_[11-1]": {"hops_in_a_repeat": 3, "repeat_A": {"[1-10]": 4.23, "[11-1]": 5.18}, "highest_hop": 3, "migration_barrier_eV": {"r²SCAN": 2.71, "PBEsol": 2.7, "RPBE": 2.4}}}], "result": {"in the perfect crystal": {"migration_barrier_eV": {"r²SCAN": 2.51, "PBEsol": 2.45, "RPBE": 2.22}}, "along [1-10]": {"migration_barrier_eV": {"r²SCAN": 2.05, "PBEsol": 2.03, "RPBE": 1.84}}, "along [11-1]": {"migration_barrier_eV": {"r²SCAN": 2.71, "PBEsol": 2.7, "RPBE": 2.4}}, "segregation_energy_eV_negative_if_bound": {"r²SCAN": 0.37, "PBEsol": 0.35, "RPBE": 0.37}, "easiest_top_over_the_lowest_state_in_the_perfect_crystal_eV": {"r²SCAN": 2.42, "PBEsol": 2.38, "RPBE": 2.2}, "easiest_direction_less_the_perfect_crystal_eV": {"r²SCAN": -0.46, "PBEsol": -0.42, "RPBE": -0.38}, "agreement": "The methods agree on the sign. In r²SCAN, PBEsol and RPBE the migration barrier is lower along the boundary. They span 0.08 eV, or 17% of the largest.", "with_the_segregation_energy_counted": {"about": "That difference plus the segregation energy is the change in the activation energy of the flux that this defect carries, while it's dilute and in equilibrium with the perfect crystal. A strongly bound one soon fills its sites, and then gains less. Another defect may carry more.", "easiest_direction_less_the_perfect_crystal_eV": {"r²SCAN": -0.09, "PBEsol": -0.07, "RPBE": -0.01}, "agreement": "In r²SCAN and PBEsol that flux has a lower activation energy along the boundary. In RPBE the difference is within 0.05 eV of zero. They span 0.08 eV, or 89% of the largest."}, "log10_rates": {"about": "The common logarithm of (kT/h) exp(−E/kT), per second, with that migration barrier as E. The prefactor is assumed, and entropies and correlation are left out, so it may be off by a few powers of ten. It's for a defect that is already there.", "at_100_C": {"easiest direction": {"r²SCAN": -14.8, "PBEsol": -14.5, "RPBE": -12.0, "spread": 2.8}, "perfect crystal": {"r²SCAN": -21.0, "PBEsol": -20.2, "RPBE": -17.1, "spread": 3.9}}, "at_400_C": {"easiest direction": {"r²SCAN": -2.2, "PBEsol": -2.1, "RPBE": -0.6, "spread": 1.6}, "perfect crystal": {"r²SCAN": -5.6, "PBEsol": -5.2, "RPBE": -3.5, "spread": 2.1}}}}, "structures": {"of": "the Al vacancy, at the boundary, relaxed in r²SCAN", "cell_A": [[8.4672, 5.1851, 0.0], [-8.4672, 5.1851, 0.0], [0.0, 0.0, 24.7844]], "boundary_at_z_A": 12.39, "symbols": "Ir Ir Ir Ir Ir Ir Ir Ir Ir Ir Ir Ir Al Al Al Al Al Al Al Al Al Al Al Al Ir Ir Ir Ir Ir Ir Ir Ir Ir Ir Ir Ir Ir Ir Ir Ir Ir Ir Ir Ir Ir Ir Ir Ir Ir Ir Ir Ir Ir Ir Ir Ir Ir Ir Ir Ir Ir Ir Ir Ir Ir Ir Ir Ir Ir Ir Ir Ir Ir Ir Ir Ir Ir Ir Ir Ir Ir Ir Ir Ir Ir Ir Ir Ir Ir Ir Ir Ir Al Al Al Al Al Al Al Al Al Al Al Al Al Al Al Al Al Al Al Al Al Al Al Al Al Al Al Al Al Al Al Al Al Al Al Al Al Al Al Al Al Al Al Al Al Al Al Al Al Al Al Al Al Al Al Al Al Al Al Al Al Al Al Al Al Al Al", "lowest_form_A": [[-2.12, 6.96, 0.0], [-4.23, 8.66, 1.37], [-4.23, 8.66, 23.42], [2.12, 1.78, 0.0], [0.0, 3.48, 1.37], [0.0, 3.48, 23.42], [2.12, 6.96, 0.0], [0.0, 8.66, 1.37], [0.0, 8.66, 23.42], [6.35, 6.96, 0.0], [4.23, 8.66, 1.37], [4.23, 8.66, 23.42], [-2.12, 9.56, 0.0], [-4.23, 6.09, 1.33], [-4.23, 6.09, 23.45], [2.12, 4.37, 0.0], [0.0, 0.9, 1.33], [0.0, 0.9, 23.45], [2.12, 9.56, 0.0], [0.0, 6.09, 1.33], [0.0, 6.09, 23.45], [6.35, 9.56, 0.0], [4.23, 6.09, 1.33], [4.23, 6.09, 23.45], [-2.12, 5.2, 2.53], [-4.24, 6.92, 3.79], [-2.12, 8.64, 4.99], [-4.23, 5.19, 6.2], [-2.1, 6.9, 7.43], [-4.23, 8.63, 8.63], [-2.12, 10.37, 9.88], [-4.24, 6.91, 11.05], [-2.01, 8.56, 12.42], [-4.23, 6.89, 13.74], [-2.14, 10.34, 14.89], [-4.23, 8.63, 16.13], [-2.11, 6.9, 17.36], [-4.23, 5.18, 18.58], [-2.12, 8.64, 19.79], [-4.23, 6.92, 21.0], [-2.12, 5.2, 22.26], [2.12, 0.02, 2.53], [-0.0, 1.73, 3.78], [2.12, 3.46, 4.99], [-0.01, -0.0, 6.2], [2.1, 1.72, 7.43], [-0.0, 3.44, 8.62], [2.12, 5.18, 9.88], [0.0, 1.72, 11.03], [2.0, 3.38, 12.42], [-0.01, 1.7, 13.76], [2.14, 5.16, 14.89], [-0.0, 3.44, 16.16], [2.11, 1.71, 17.36], [-0.0, -0.01, 18.58], [2.12, 3.46, 19.79], [-0.0, 1.73, 21.0], [2.12, 0.01, 22.26], [2.12, 5.2, 2.53], [0.0, 6.92, 3.78], [2.12, 8.65, 4.98], [0.01, 5.18, 6.2], [2.13, 6.91, 7.41], [0.0, 8.62, 8.62], [2.11, 10.37, 9.86], [-0.0, 6.91, 11.03], [2.1, 8.59, 12.4], [0.01, 6.89, 13.76], [2.12, 10.35, 14.91], [0.0, 8.62, 16.16], [2.12, 6.9, 17.36], [0.0, 5.18, 18.58], [2.12, 8.64, 19.8], [0.0, 6.92, 21.0], [2.12, 5.2, 22.26], [6.35, 5.2, 2.53], [4.23, 6.92, 3.78], [6.35, 8.65, 4.98], [4.23, 5.19, 6.2], [6.34, 6.91, 7.41], [4.23, 8.64, 8.61], [6.36, 10.37, 9.87], [4.23, 6.94, 11.03], [6.35, 8.59, 12.4], [4.23, 6.86, 13.72], [6.35, 10.35, 14.91], [4.23, 8.62, 16.15], [6.35, 6.9, 17.36], [4.23, 5.18, 18.58], [6.35, 8.64, 19.8], [4.23, 6.92, 21.0], [6.35, 5.2, 22.26], [-2.12, 7.79, 2.5], [-4.24, 9.52, 3.76], [-2.12, 6.05, 4.98], [-4.23, 7.78, 6.24], [-2.13, 9.5, 7.46], [-4.23, 6.06, 8.67], [-2.16, 7.82, 9.94], [-2.13, 6.0, 12.38], [-4.24, 9.46, 13.36], [-2.13, 7.77, 14.87], [-4.23, 6.04, 16.12], [-2.12, 9.5, 17.33], [-4.23, 7.78, 18.56], [-2.12, 6.04, 19.81], [-4.23, 9.51, 21.03], [-2.12, 7.78, 22.28], [2.12, 2.6, 2.5], [0.0, 4.33, 3.75], [2.12, 0.87, 4.98], [-0.0, 2.59, 6.21], [2.13, 4.32, 7.46], [-0.03, 0.84, 8.67], [2.16, 2.64, 9.94], [0.0, 4.31, 11.06], [2.12, 0.81, 12.38], [-0.01, 4.29, 13.72], [2.13, 2.58, 14.87], [-0.02, 0.84, 16.12], [2.12, 4.31, 17.33], [-0.0, 2.58, 18.58], [2.12, 0.86, 19.81], [0.0, 4.33, 21.03], [2.12, 2.6, 22.28], [2.12, 7.79, 2.5], [-0.0, 9.52, 3.76], [2.12, 6.05, 4.98], [0.0, 7.77, 6.21], [2.11, 9.51, 7.44], [0.03, 6.03, 8.67], [2.12, 7.77, 9.9], [-0.01, 9.49, 11.06], [2.12, 5.97, 12.35], [0.01, 9.48, 13.72], [2.13, 7.75, 14.87], [0.02, 6.02, 16.12], [2.12, 9.5, 17.35], [0.0, 7.77, 18.58], [2.12, 6.04, 19.81], [-0.0, 9.51, 21.03], [2.12, 7.78, 22.29], [6.35, 7.79, 2.5], [4.23, 9.52, 3.75], [6.35, 6.05, 4.98], [4.23, 7.78, 6.2], [6.35, 9.51, 7.44], [4.23, 6.0, 8.71], [6.34, 7.77, 9.9], [4.23, 9.49, 11.05], [6.34, 5.97, 12.35], [4.23, 9.46, 13.71], [6.34, 7.75, 14.87], [4.23, 6.01, 16.11], [6.35, 9.5, 17.35], [4.23, 7.77, 18.58], [6.35, 6.04, 19.81], [4.23, 9.51, 21.03], [6.35, 7.78, 22.28]], "top_of_the_easiest_route_A": [[-2.12, 6.96, 0.0], [-4.23, 8.66, 1.37], [-4.23, 8.66, 23.42], [2.12, 1.78, 0.0], [0.0, 3.48, 1.37], [0.0, 3.48, 23.42], [2.12, 6.96, 0.0], [0.0, 8.66, 1.37], [0.0, 8.66, 23.42], [6.35, 6.96, 0.0], [4.23, 8.66, 1.37], [4.23, 8.66, 23.42], [-2.12, 9.56, 0.0], [-4.23, 6.09, 1.33], [-4.23, 6.09, 23.45], [2.12, 4.37, 0.0], [0.0, 0.9, 1.33], [0.0, 0.9, 23.45], [2.12, 9.56, 0.0], [0.0, 6.09, 1.33], [0.0, 6.09, 23.45], [6.35, 9.56, 0.0], [4.23, 6.09, 1.33], [4.23, 6.09, 23.45], [-2.12, 5.21, 2.52], [-4.23, 6.94, 3.78], [-2.12, 8.67, 4.97], [-4.23, 5.22, 6.19], [-2.1, 6.94, 7.41], [-4.23, 8.67, 8.62], [-2.08, 10.41, 9.77], [-4.23, 6.95, 11.04], [-2.05, 8.45, 12.47], [-4.24, 6.81, 13.76], [-2.13, 10.29, 14.92], [-4.25, 8.56, 16.2], [-2.12, 6.86, 17.38], [-4.24, 5.14, 18.59], [-2.12, 8.62, 19.8], [-4.24, 6.9, 21.01], [-2.12, 5.19, 22.26], [2.12, 0.02, 2.52], [0.0, 1.75, 3.78], [2.12, 3.48, 4.98], [0.0, 0.02, 6.19], [2.12, 1.76, 7.42], [0.01, 3.48, 8.61], [2.13, 5.22, 9.87], [0.03, 1.75, 11.03], [2.08, 3.39, 12.44], [0.0, 1.66, 13.72], [2.1, 5.12, 14.94], [-0.02, 3.4, 16.17], [2.1, 1.67, 17.37], [-0.01, -0.04, 18.58], [2.11, 3.43, 19.81], [-0.0, 1.72, 21.01], [2.12, 0.0, 22.26], [2.12, 5.21, 2.52], [0.0, 6.94, 3.77], [2.12, 8.67, 4.97], [0.01, 5.21, 6.19], [2.13, 6.94, 7.4], [0.0, 8.67, 8.61], [2.12, 10.4, 9.86], [-0.01, 6.93, 11.03], [2.09, 8.59, 12.39], [0.02, 6.85, 13.76], [2.12, 10.29, 14.92], [0.01, 8.58, 16.17], [2.12, 6.86, 17.37], [-0.0, 5.15, 18.59], [2.11, 8.62, 19.8], [-0.0, 6.9, 21.01], [2.12, 5.19, 22.26], [6.35, 5.21, 2.52], [4.24, 6.94, 3.77], [6.35, 8.67, 4.97], [4.23, 5.22, 6.19], [6.35, 6.96, 7.39], [4.24, 8.7, 8.59], [6.37, 10.4, 9.85], [4.18, 7.11, 10.95], [6.36, 8.59, 12.38], [4.23, 6.77, 13.69], [6.34, 10.3, 14.93], [4.23, 8.57, 16.15], [6.34, 6.87, 17.36], [4.23, 5.14, 18.59], [6.35, 8.62, 19.8], [4.23, 6.9, 21.01], [6.35, 5.19, 22.26], [-2.12, 7.79, 2.5], [-4.23, 9.53, 3.75], [-2.11, 6.08, 4.97], [-4.23, 7.82, 6.23], [-2.13, 9.53, 7.42], [-4.23, 6.09, 8.66], [-2.15, 7.84, 9.93], [-2.12, 5.93, 12.39], [-4.3, 9.3, 13.84], [-2.12, 7.7, 14.91], [-4.24, 5.97, 16.14], [-2.12, 9.47, 17.33], [-4.24, 7.73, 18.6], [-2.12, 6.02, 19.82], [-4.24, 9.5, 21.03], [-2.12, 7.78, 22.29], [2.12, 2.61, 2.5], [0.0, 4.35, 3.75], [2.12, 0.89, 4.97], [0.0, 2.62, 6.2], [2.13, 4.35, 7.44], [0.02, 0.91, 8.65], [2.14, 2.66, 9.94], [0.02, 4.32, 11.06], [2.11, 0.81, 12.38], [-0.01, 4.24, 13.72], [2.08, 2.51, 14.88], [-0.02, 0.8, 16.11], [2.1, 4.27, 17.36], [-0.01, 2.55, 18.58], [2.11, 0.83, 19.81], [-0.0, 4.31, 21.04], [2.11, 2.59, 22.29], [2.12, 7.8, 2.5], [0.0, 9.53, 3.75], [2.12, 6.07, 4.97], [0.0, 7.8, 6.2], [2.12, 9.54, 7.43], [0.03, 6.07, 8.66], [2.07, 7.82, 9.87], [-0.04, 9.54, 11.09], [2.12, 5.97, 12.36], [-0.02, 9.46, 13.72], [2.14, 7.71, 14.86], [-0.01, 5.99, 16.14], [2.12, 9.46, 17.35], [-0.0, 7.74, 18.58], [2.12, 6.02, 19.81], [-0.0, 9.5, 21.03], [2.12, 7.77, 22.29], [6.35, 7.8, 2.5], [4.23, 9.54, 3.75], [6.35, 6.08, 4.97], [4.24, 7.81, 6.2], [6.36, 9.54, 7.42], [4.23, 6.06, 8.67], [6.37, 7.8, 9.92], [4.25, 9.61, 11.05], [5.04, 5.11, 11.78], [4.24, 9.37, 13.7], [6.34, 7.68, 14.82], [4.23, 5.98, 16.12], [6.34, 9.46, 17.35], [4.23, 7.74, 18.58], [6.35, 6.02, 19.81], [4.23, 9.49, 21.04], [6.35, 7.77, 22.29]]}, "run_times": ["search for forms and paths on the learned potential PET-MAD (159 atoms): 6,478 s on 16 vCPUs (AMD EPYC).", "r²SCAN relaxations of forms, paths and saddles in the DFT code, 14 runs (127 to 159 atoms): 196 to 1,417 s each on 8 vCPUs (AMD EPYC, Intel Xeon).", "search for forms and paths on the learned potential PET-MAD, 5 runs (127 to 159 atoms): 3 to 1,503 s each on 8 vCPUs (AMD EPYC).", "r²SCAN single point, with a search for lower electronic states, in the DFT code, 20 runs (127 to 159 atoms): 37 to 71 s each on one H200.", "PBEsol stresses of the perfect crystal, for its lattice, in the DFT code (2 atoms): 8 s on 16 vCPUs (AMD EPYC).", "PBEsol single point, with a search for lower electronic states, in the DFT code, 5 runs (127 to 159 atoms): 16 to 23 s each on one H200.", "RPBE stresses of the perfect crystal, for its lattice, in the DFT code (2 atoms): 8 s on 16 vCPUs (AMD EPYC).", "RPBE single point, with a search for lower electronic states, in the DFT code, 5 runs (127 to 159 atoms): 18 to 27 s each on one H200.", "r²SCAN single point, with a search for lower electronic states, in the DFT code, 2 runs (128 to 160 atoms): 322 to 694 s each on 16 vCPUs (AMD EPYC).", "PBEsol single point, with a search for lower electronic states, in the DFT code, 2 runs (128 to 160 atoms): 93 to 241 s each on 16 vCPUs (AMD EPYC).", "RPBE single point, with a search for lower electronic states, in the DFT code, 2 runs (128 to 160 atoms): 83 to 266 s each on 16 vCPUs (AMD EPYC)."]}